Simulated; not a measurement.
{"formula": "KCuF4", "space_group": "P2_1/c", "property": "effective masses", "method": {"name": "r²SCAN without spin–orbit coupling or phonons, as the bare bands' conductivity masses, averaged over each edge's carriers at 300 K", "program": "The DFT code and BoltzTraP2 26.3.1"}, "notes": ["A carrier's mass is the harmonic mean over directions.", "The distance to the next band is the least at one k-point, among the states within 0.1 eV of the edge.", "Coordinates of k are in the reciprocal axes of the conventional cell.", "The remaining notes are on the crystal's structure and ground state.", "In our tests on oxides and fluorides of Cu or Ag that is beyond divalent, the gap in r²SCAN was typically 45 to 65% narrower than HSE06's, which may itself be too wide."], "caution": "Some of these results are doubtful; see the notes after them.", "values": {"electron_mass_mₑ": 4.0, "electron_masses_by_direction_mₑ": {"along b": 1.8, "at 4° from c": 7.6, "at 4° from the normal to the bc plane": 23}, "electron_density_of_states_mass_mₑ": 14, "effective_density_of_conduction_states_at_300_K_per_cm3": 1.3e+21, "conduction_bottom_at": "zone-boundary point k = (0, 0.5, 0)", "distance_to_the_next_conduction_band_eV": 0.0, "hole_mass_mₑ": 2.4, "hole_masses_by_direction_mₑ": {"along b": 0.96, "along c": 5.4, "normal to the bc plane": 48}, "hole_density_of_states_mass_mₑ": 8.9, "effective_density_of_valence_states_at_300_K_per_cm3": 6.7e+20, "valence_top_at": "near k = (0.5, 0.41, −0.03)", "distance_to_the_next_valence_band_eV": 0.0}, "structure": {"cell": {"a": 5.826, "b": 7.925, "c": 8.309, "beta": 110.93}, "sites": [["K", "4e", 0.4101, 0.2483, 0.3524], ["Cu", "2a", 0, 0, 0], ["Cu", "2c", 0, 0, 0.5], ["F", "4e", 0.0012, 0, 0.2143], ["F", "4e", 0.0694, 0.7182, 0.0173], ["F", "4e", 0.3166, 0.0468, 0.5795], ["F", "4e", 0.3191, 0.0394, 0.0792]], "relaxed_in": "r²SCAN", "starting_structure": "a guess, made by putting other elements into another crystal's structure, and relaxing or resizing it with learned potentials"}, "ground_state": {"method": "r²SCAN", "program": "dft", "energy_above_hull_meV_per_atom": 23, "magnetic_order": "none"}, "notes_on_the_results": {"notes": ["Two bands meet at the conduction bottom, to within 5 meV.", "The gap of these bands, 1.47 eV, is well under HSE06's with spin–orbit coupling, 3.56, but HSE06 can overstate the gaps of such compounds, so either may be the nearer.", "The interpolation failed our checks on a uniform k-mesh of 168 points, so these masses are from one of 432, with any finer points near the band edges.", "The remaining notes are on the crystal's structure and ground state.", "The crystal's relaxation began in space group P-1 with 24 atoms in the primitive cell, and ended within 0.03 Å of the higher symmetry of space group P2_1/c.", "The crystal lies 23 meV per atom above another structure of this formula, one from our own calculations in space group Cmcm."], "on_the_method": {"known_error": "We have no test on bands as narrow as its electrons', whose masses depend strongly on the functional, and whose real carriers often hop as small polarons."}}, "run_times": {"this_property": ["r²SCAN single point with band energies, 12 runs (24 atoms, 32 k-points): from 12 s (bands at 85 k-points) to 28 s (bands at 320 k-points) on 16 vCPUs (AMD EPYC), summing to 4.5 min.", "r²SCAN single point with band energies, 2 runs (24 atoms, 32 k-points): 10 s (bands at 1 k-point) and 10 s (bands at 2 k-points) on 4 vCPUs (AMD EPYC).", "BoltzTraP2, band interpolation and Boltzmann transport (24 atoms, 8 bands, 607 irreducible k-points): 8 s on 4 vCPUs (AMD EPYC).", "BoltzTraP2, band interpolation and Boltzmann transport (24 atoms, 8 bands, 1,727 irreducible k-points): 19 s on 32 vCPUs (AMD EPYC).", "Together these used 85 vCPU-minutes."]}}